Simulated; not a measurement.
{"formula": "MnPd7Au4", "space_group": "P-1", "property": "magnetic ground state among collinear orders", "method": {"name": "r²SCAN", "program": "dft", "known_error": "On metals of V to Ni other than oxides and halides in our tests, it told rightly whether a magnet has a net moment or is an antiferromagnet in 82 of 96, made strong magnets' net moments 14% too large on average, and gave moments to 13 of 22 that have no magnetic order. Its competing phases and elements may have used any of our builds. Put on one zero, their energies agreed within 0.13 meV per atom in nine of ten, but about one magnetic run in fifty ended in another state."}, "notes": ["The moments are spins alone, and a site's is that within a sphere whose radius is about 0.4 of its atom's shortest bond.", "A label such as Pd3 counts that element's sites, in the structure's order.", "The values with spin–orbit coupling rest on a further run, with no atom moved and the spins started along c. All the others leave it out.", "Plain r²SCAN's moments in the antiferromagnetic metals that we tested were about right where the measured ones are large, but 1 to 2 μB too high where those are about 2 μB or less. Plain r²SCAN also gives moments, small or large, to many metals that have no magnetic order."], "caution": "Some of these results are doubtful; see the notes after them.", "values": {"magnetic_order": "antiferromagnetic", "kind_of_order_is_decided_in_this_method": true, "net_moment_μB_per_formula_unit": 0.0, "site_moments_μB": {"Mn": [4.28, -4.28], "Pd3": [0.03, -0.03]}, "with_spin_orbit": {"sizes_of_spin_moments_μB": {"Mn": 4.28}}, "without_it_on_the_same_k_points": {"sizes_of_spin_moments_μB": {"Mn": 4.28}}, "list_of_orders": [{"order": "the ground state's order (spins opposed in all of the Mn–Mn pairs at 4.87 Å, all at 5.63 Å, none at 7.46 Å and all at 7.47 Å)", "energy_meV_per_magnetic_atom": -7.3}, {"order": "spins opposed in all of the Mn–Mn pairs at 4.87 Å, none at 5.63 Å, all at 7.46 Å and none at 7.47 Å", "energy_meV_per_magnetic_atom": -6.0}, {"order": "spins opposed in all of the Mn–Mn pairs at 4.87 Å, all at 5.63 Å, half at 7.46 Å and none at 7.47 Å", "energy_meV_per_magnetic_atom": -4.6}, {"order": "spins opposed in all of the Mn–Mn pairs at 4.87 Å, none at 5.63 Å, half at 7.46 Å and all at 7.47 Å", "energy_meV_per_magnetic_atom": -4.0}, {"order": "parallel spins", "energy_meV_per_magnetic_atom": 0}]}, "structure": {"cell": {"a": 4.875, "b": 5.63, "c": 7.458, "alpha": 78.48, "beta": 71.12, "gamma": 89.84}, "sites": [["Mn", "1a", 0, 0, 0], ["Pd", "1c", 0, 0.5, 0], ["Pd", "2i", 0.1675, 0.9187, 0.3273], ["Pd", "2i", 0.3289, 0.3276, 0.673], ["Pd", "2i", 0.4999, 0.2463, 0.9996], ["Au", "2i", 0.1703, 0.4203, 0.3309], ["Au", "2i", 0.3302, 0.8332, 0.6697]], "relaxed_in": "r²SCAN", "starting_structure": "a guess, made by putting other elements into another crystal's structure, and relaxing or resizing it with learned potentials"}, "ground_state": {"method": "r²SCAN", "program": "dft", "energy_above_hull_meV_per_atom": 6}, "notes_on_the_results": {"notes": ["By their coarse meshes of k-points, the list's energies can be several meV off.", "Spins are opposed in all of the Mn–Mn pairs at 4.87 Å and in all at 5.63 Å. The spins form alternating (1 −1 0) layers, 3.7 Å apart.", "This is the lowest state found from eight collinear starts. The list's distances and energies, per Mn, are from rougher runs with fewer k-points, on the structure relaxed from parallel spins. With the full k-points, and relaxed only where that promised a gain, this state lies 8.1 meV per Mn below parallel spins. Relaxing this order promised next to no gain, so its structure is the one to which the parallel start relaxed. The list leaves out further states, from −2.6 up."]}}